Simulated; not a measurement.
{"series": "Pairs of Ca on a site of Y with a defect on a site of Y in bixbyite Y2O3, at the charge -2", "what_changes": "the partner", "about": "These values are gathered from the members' own records, and the series may have further members that aren't given here. A pair of members is compared in the methods that have both. The methods disagree on it if two put it in opposite orders, each by more than any stated margin, and it's otherwise too close to tell if one is within that margin. Signs are counted likewise. A percentage is null where the mean size is within the margin. Agreement between methods doesn't show that they're right.", "quantities": [{"quantity": "the relaxation volume with the Fermi level tied to the valence band's edge, in Å³", "methods_and_checks": ["Plane-wave PAW DFT, from supercells' stresses, with each method on its own lattice. Against measurements, and as a share of their mean size, HSE06 missed the volumes of 12 dopants in Si, Ge, GaAs and diamond by 20% on average, the pressure shifts of 16 levels in Si, Ge, GaAs and InP by 19%, and the traceless dipoles of 6 defects in Si and diamond by 26%, with every clear sign right. Most of those levels' shifts are largely the band's own. No other host was checked, and so no oxide or nitride."], "members": [{"member": "Ca on a site of Y", "note": "In the search this pair lay above its separated parts at every Fermi level, so it isn't bound, and would last only while they can't move.", "HSE06": 7.4, "DD-r²SCAN": 6.9, "r²SCAN": 6.6}, {"member": "Si on a site of Y", "note": "In the search this pair lay above its separated parts at every Fermi level, so it isn't bound, and would last only while they can't move.", "HSE06": 4.3, "DD-r²SCAN": 3.4, "r²SCAN": 3.4}], "agreement": {"margin": 0.7, "all methods": {"on_each_member's_sign": {"agree": 2, "disagree": 0}, "on_each_pair's_order": {"agree": 1, "disagree": 0}}, "DD-r²SCAN against HSE06": {"on_each_member's_sign": {"agree": 2, "disagree": 0}, "on_each_pair's_order": {"agree": 1, "disagree": 0}, "mean_difference": -0.7, "mean_absolute_difference_as_percent_of_the_mean_size": 12.0, "mean_absolute_difference_in_changes_between_members_as_percent_of_their_mean_size": 12.9}, "r²SCAN against HSE06": {"on_each_member's_sign": {"agree": 2, "disagree": 0}, "on_each_pair's_order": {"agree": 1, "disagree": 0}, "mean_difference": -0.85, "mean_absolute_difference_as_percent_of_the_mean_size": 14.5, "mean_absolute_difference_in_changes_between_members_as_percent_of_their_mean_size": 3.2}}}]}